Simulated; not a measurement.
{"film": "amorphous In–Ga–Zn oxide (In:Ga:Zn = 4:1:1)", "defect": "an added N₂ molecule", "series": "N₂ molecules in amorphous In–Ga–Zn oxide (In:Ga:Zn = 4:1:1), from site to site", "method": "Plane-wave PAW DFT in our DFT code, at the one k-point (¼, ¼, ¼) and at the film's own fixed lattice. r²SCAN found the structures, with the middle of a smooth cutoff at 330 eV in the searches and then at 540 eV. HSE06, DD-PBE0 and HISS are single points at those structures, at 510 eV. DD-PBE0 has 1/ε∞ = 0.257 of exact exchange, by the film's calculated ε∞, and HISS is a double range-separated hybrid. An even number of electrons was relaxed without spin, and then tested for a lower magnetic state in r²SCAN, but not in the hybrids. \"HSE06, relaxed\" is no single point, but has each structure converged again in HSE06. At each charge DFT relaxed starting structures about the site. Where a first round of those gave a form of the wanted sort, with an even number of electrons, a learned potential proposed more. The lowest form of that sort was taken, which needn't be the lowest in the cell. Where hops were searched, it then settled, step by step, into any lower minimum that it reaches with its charge kept, either over less than 0.2 eV or, if that minimum is no hop away, by a way no higher than its lowest hop. The film wasn't annealed about it. Only whole, neutral N₂ was searched. The first starts lay within about 3.5 Å of the chosen O, and were followed wherever they relaxed to. No dispersion correction was added, which would lower a molecule's energy in the film. Its turning and rattling are treated as harmonic vibrations, which is crude in a wide void. A hop moves the defect by over 1.5 Å, or changes which anions are bonded to each other. It keeps its charge all the way, and in r²SCAN has a barrier back of at least 0.15 eV. Ways on which the charge leaves for a band weren't aimed at, and don't count. A hop may only cross the void that it's in, and leaving that can take several times as much, so the lowest doesn't show how mobile it is. It starts beside its cell's widest void, so the barriers to leaving that are probably higher than those between narrower places. A hop's barrier is r²SCAN's highest saddle over the start, with no zero-point energy or correction for images. Where it has several, those within 0.1 eV of that one were tested too, and some lower ones, as where its prefactor is large. Its rate adds the waiting time over any of them that lengthens the wait by a quarter or more in some method. An untested one may still be the slowest. A rate is along that one way, and counts no time in any minimum but the start. A hop's end may fall further. A single hop may be undone, so these aren't the activation energies of diffusion. Climbing-image nudged elastic bands (NEBs) ran towards the likeliest neighbouring minima. A saddle was sought at each hump, and any that converged was relaxed down both sides, until saddles, or NEBs with no hump, joined the two ends, or a few rounds had run. The lowest hops found are given, with each sort of end in turn. Rates are from harmonic transition-state theory with quantum modes and no thermal expansion, times Skodje and Truhlar's tunnelling factor for a parabolic barrier. A prefactor is one saddle's rate divided by exp(−barrier/kT), so it includes the zero-point energy, which the barrier leaves out. Every method's rate has r²SCAN's prefactor, in which any other mode within 15 cm⁻¹ of zero counts as 15. The modes are the whole cell's, at the lower cutoff. Structures and charges are r²SCAN's. A way that was still unjoined after a few rounds of NEBs was dropped, unless those put it under every joined hop, in which case more were run. In, Ga and Zn count as bonded to O, F or N within 2.65, 2.35 and 2.5 Å, and to Cl within 0.35 more. Two anions are bonded within 2.1 Å, or 2.3 with Cl. A metal's count of O leaves out an added O₂. Its bond to O is broken or made if it passes that length by 0.15 Å on both sides.", "film's_making": "The film is modelled by 7 cubic, periodic and stoichiometric cells of 174 atoms, with no surface and no hydrogen of their own. A learned potential cooled each from a melt, at 10 K/ps from 1,900 to 700 K, at no pressure. 1 more of this film's cells was dropped for beginning to crystallise. r²SCAN relaxed the cells to zero pressure, though a cube keeps a shear stress of about 1 GPa, and aged them: it put a vacancy (neutral, and +2) or a proton at each O, or a hydride beside each metal atom, relaxed, undid that and relaxed again, and kept any form that was over 0.04 eV lower with no O–O or metal–metal bond. A wider search can still find lower ones. A sputtered or ALD film isn't made so, and its structure may differ.", "known_errors": "At 14 sites of seven such defects in two compositions, r²SCAN's search was repeated with about twice the starts and paths. Two, of F and Cl in an O's place, found lower starts and hadn't ended. Of the others' 14 lowest barriers, eight stayed within 0.05 eV, and six fell, by 3 to 23%, so a lower hop is often missed. Converged again in cells four times as large, in r²SCAN at the lower cutoff, 13 barriers moved by 0.06 eV (root mean square; 4% of their mean), and one of them by about 20%. Another, which moves 26 atoms, didn't converge there. At the same structures, 94 r²SCAN barriers, none of them O₂'s, differed in VASP by 0.05 eV (root mean square; 4% of their mean), and the oxide ion's by 9%. Against the RPA at the same structures, 131 barriers of F, Cl, N₂ and the oxide ion differed by 8% in r²SCAN, 4% in HSE06, 5% in DD-PBE0 and 14% in HISS (root mean squares, over their mean of 1.3 eV). These defects' prefactors weren't tested, and nor was the harmonic approximation.", "lab_check": "We know of no measured barrier or rate that is surely this defect's, so these values are unchecked.", "cell": {"atoms": "In48 Ga12 Zn12 O102", "side_Å": 13.17, "film's_density_g/cm³": 6.37}, "site": "cell 5, site 124, an O that was chosen beside its cell's widest void", "charges": [{"charge": "0", "start": {"it_is": "an N₂ molecule", "bonds": ["N–N at 1.097 Å"], "its_anions": [{"atom": "N", "its_metals_(and_how_many_O_each_has)": "none", "Bader_charge_e": 0.0}, {"atom": "N", "its_metals_(and_how_many_O_each_has)": "none", "Bader_charge_e": -0.1}]}, "search": "12 relaxations at neighbouring places, 14 NEBs and 3 saddles, some of which may be the same", "hops": [{"hop": "N₂ moves to another place", "its_move_Å": 5.03, "saddles_on_the_way": 3, "film's_change": {"furthest_move": "N by 5.66 Å", "move_over_0.5_Å": "2 N and 2 O"}, "saddle": {"its_unstable_mode_moves_most": "O", "bonds": ["N–N at 1.096 Å"], "its_anions": [{"atom": "N", "its_metals_(and_how_many_O_each_has)": "Zn at 2.33 Å (4 O)", "Bader_charge_e": -0.06}, {"atom": "N", "its_metals_(and_how_many_O_each_has)": "In at 2.46 Å (5 O)", "Bader_charge_e": -0.08}], "moving_O's_metals": "Ga at 1.87 Å (4 O), In at 2.00 Å (5 O), In at 2.05 Å (5 O)", "atoms_within_3.5_Å_of_the_moving_O_xyz": "O 0.00 0.00 0.00; Ga -0.63 -1.28 -1.22; In 1.95 0.26 -0.35; In -0.97 1.80 -0.05; O -1.58 -1.96 0.23; O 1.22 2.26 -0.02; O 1.12 -1.85 -1.49; O -2.12 0.65 1.45; In -0.60 -0.18 2.77; O -1.71 -0.47 -2.45; O 1.06 1.25 2.79; Zn -3.21 -0.67 0.51", "imaginary_wavenumber_cm⁻¹": 52}, "end": {"it_is": "an N₂ molecule", "bonds": ["N–N at 1.096 Å"], "its_anions": [{"atom": "N", "its_metals_(and_how_many_O_each_has)": "Zn at 2.28 Å (4 O)", "Bader_charge_e": -0.08}, {"atom": "N", "its_metals_(and_how_many_O_each_has)": "In at 2.54 Å (5 O)", "Bader_charge_e": -0.08}]}, "end_over_the_start_eV": {"r²SCAN": 2.39, "HSE06": 2.5, "DD-PBE0": 2.5, "HISS": 2.55, "HSE06, relaxed": 2.49}, "barrier_eV": {"r²SCAN": 3.19, "HSE06": 3.17, "DD-PBE0": 3.16, "HISS": 3.08, "HSE06, relaxed": 3.17}, "barrier's_range_across_methods": {"eV": 0.11, "percent_of_their_mean": 3}, "zero-point_change_eV": 0.08, "rates": {"100 °C": {"prefactor_THz": 0.52, "log10_of_the_rate_per_second": {"r²SCAN": -31.3, "HSE06": -31.1, "DD-PBE0": -30.9, "HISS": -29.9, "HSE06, relaxed": -31.0}, "range_in_decades": 1.4}, "250 °C": {"prefactor_THz": 0.77, "log10_of_the_rate_per_second": {"r²SCAN": -18.8, "HSE06": -18.6, "DD-PBE0": -18.5, "HISS": -17.8, "HSE06, relaxed": -18.6}, "range_in_decades": 1.0}, "400 °C": {"prefactor_THz": 0.91, "log10_of_the_rate_per_second": {"r²SCAN": -11.9, "HSE06": -11.8, "DD-PBE0": -11.7, "HISS": -11.1, "HSE06, relaxed": -11.7}, "range_in_decades": 0.8}}}]}], "note_on_the_runs": "A run of rough relaxations has up to four, with the time of all and the steps of the longest.", "run_times": ["rough r²SCAN relaxations of a search, in our DFT code, 3 runs (176 atoms): 703 to 2,664 s each on 4 vCPUs (AMD EPYC, Intel Xeon).", "rough r²SCAN bands, with their saddles and descents, in our DFT code, 14 runs (176 atoms): 407 to 7,319 s each on 4 vCPUs (AMD EPYC, Intel Xeon).", "r²SCAN saddle search and single point, in our DFT code (176 atoms): 262 s on 8 vCPUs (AMD EPYC).", "single points in HSE06, DD-PBE0, HISS, with the search for lower states, in our DFT code, 2 runs (176 atoms): 821 to 901 s each on 16 vCPUs (AMD EPYC).", "HSE06 saddle search and single point, in our DFT code (176 atoms): 2,753 s on 16 vCPUs (AMD EPYC).", "r²SCAN relaxation and single point, in our DFT code (176 atoms): 233 s on 8 vCPUs (AMD EPYC).", "HSE06 relaxation and single point, in our DFT code (176 atoms): 449 s on 16 vCPUs (AMD EPYC).", "the whole cell's rough r²SCAN force constants, by finite differences, in our DFT code, 2 runs (176 atoms): 15,943 to 19,338 s each on 4 vCPUs (AMD EPYC)."]}